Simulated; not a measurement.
{"material": "Pm-3m CsAu(110) on Fd-3m Ca₂Ta₂O₇(110)", "family": "junctions of semiconductors and insulators", "design": {"substrate": "Ca2Ta2O7", "film": "CsAu", "fit": 1}, "method": "One abrupt interface between two stoichiometric slabs in vacuum, at 0 K, with the film strained to the substrate. Indices are on the axes of each space group's standard setting. Each crystal was relaxed beforehand in r²SCAN+rVV10 in VASP. The learned potential PET-MAD ranked its faces and endings, and with D3 chose the arrangement, and but for magnetic metals and some other magnets set the film's thinning and inner displacements and each slab's far face, which DFT holds as they are. r²SCAN+rVV10 in our DFT code (PAW, 480 eV, dipole correction) relaxed up to 6 Å on each side of the interface, and the same atoms of each slab alone, for up to three pairs of endings. The values are those of the pair with the highest work of separation less the cost of its two cuts, which is the potential's less what the bare slabs gain in DFT. Band edges are those of the unstrained bulk crystals in HSE06, plus any spin–orbit shift from r²SCAN in VASP, lined up by the atoms' potentials in each slab's middle, and followed to the interface along any field there.", "check_against_measurements": {"summary": "The valence offsets were compared with published measurements on 103 pairs, whatever face was measured, and the conduction offsets on 40, many of them derived from measured gaps. They were 0.91 and 0.93 eV off (root mean square). Half of the valence offsets were within 0.38 eV, but 19 missed by over 1 eV, and the worst by 3.9 eV. Sorted afterwards, those with a face that is said to be made neutral by a partly filled plane, or with a warning of a field, did no better than predicting no change, and those with a gap of over 6 eV were about 1.2 eV off. The work and the dipole are unchecked. About a fifth of the library was added after this comparison: most of its magnets, ordered alloys and semimetals, every crystal of over 24 atoms, and those with Pr, Nd or a noble gas.", "properties": {"valence offset": {"bar": "missed, with a mean error in a change of 0.92 eV, against a bar of 0.35 and 1.76 for predicting no change", "least_change_taken_as_resolved": "0.95 eV"}, "conduction offset": {"bar": "missed, with a mean error in a change of 0.70 eV, against a bar of 0.35 and 1.42 for predicting no change", "least_change_taken_as_resolved": "0.95 eV"}}}, "known_limit": "Our DFT code often warns that a k-mesh, which is shifted off Γ, lacks the crystal's symmetry. For 107 bulk crystals with that warning, the HSE06 gaps were within 0.1 eV of VASP's. Its effect on the slabs is untested.", "warnings": ["Nothing tests how far the two crystals would react in time, or whether this interface could be grown. Other faces, endings or oxygen contents can give very different values."], "caution": "Some of these results are doubtful; see the notes after them.", "substrate": {"formula": "Ca2Ta2O7", "space_group": "Fd-3m", "lattice_lengths_A": [10.412, 10.412, 10.412], "face": "(110)", "cells_in_the_ending": 1, "outer_planes_before_relaxing": "O₂, CaTa at 0.4 Å, O₂ at 0.8 Å, Ca₂Ta₂O₆ at 2.3 Å (the cut goes through a plane of O₄, and leaves it partly filled, with O₂)", "on_the_relaxed_bare_face": "each element's outermost atom lies at a depth of 0.0 Å for O, 0.5 Å for Ca and 0.5 Å for Ta", "hse06_gap_eV": 3.71, "r2scan_rvv10_gap_without_spin_orbit_coupling_eV": 2.78, "spin_orbit_coupling_included": true, "bare_ionisation_energy_eV": 6.14, "bare_electron_affinity_eV": 2.43}, "film": {"formula": "CsAu", "space_group": "Pm-3m", "lattice_lengths_A": [4.21, 4.21, 4.21], "face": "(110)", "cells_in_the_ending": 1, "outer_planes_before_relaxing": "CsAu, CsAu at 3.0 Å", "on_the_relaxed_bare_face": "each element's outermost atom lies at a depth of 0.0 Å for Cs and 0.2 Å for Au", "note": "The lattice lengths are the unstrained crystal's, and the bare levels the strained film's.", "hse06_gap_eV": 1.07, "r2scan_rvv10_gap_without_spin_orbit_coupling_eV": 1.21, "spin_orbit_coupling_included": true, "bare_ionisation_energy_eV": 3.46, "bare_electron_affinity_eV": 2.39}, "fit": "3 cells of CsAu(110) on 1 of Ca₂Ta₂O₇(110), with [1-11] along [1-10], in 76.7 Å² and 158 atoms; the film is strained by +1.0% and +1.0% in the plane and −0.6% along its normal", "values": {"valence_offset_eV": 1.42, "conduction_offset_eV": -1.22, "work_of_separation_J_per_m2": 0.71, "shortest_distance_across_A": 2.62, "interface_dipole_eV": -1.26, "alignment": "straddling (type I), with the lower conduction edge in CsAu and the higher valence edge in CsAu"}, "standard_errors": {}, "definitions": {"valence_offset_eV": "The film's valence edge less the substrate's.", "conduction_offset_eV": "The film's conduction edge less the substrate's.", "work_of_separation_J_per_m2": "The energy to part the interface into two relaxed slabs, with the film still strained.", "shortest_distance_across_A": "The shortest distance between an atom of the substrate and one of the film.", "interface_dipole_eV": "How far joining raises the film's levels against the substrate's, from where a common vacuum level puts them."}, "search": ["the learned potential PET-MAD, with D3's dispersion, relaxed 32 placings, and has a work of separation of 0.67 J/m² for this one", "Ca₂Ta₂O₇ ends, before relaxing and in one cell of its face, in O₂, CaTa at 0.4 Å, O₂ at 0.8 Å, Ca₂Ta₂O₆ at 2.3 Å (the cut goes through a plane of O₄, and leaves it partly filled, with O₂)", "CsAu ends, before relaxing and in one cell of its face, in CsAu, CsAu at 3.0 Å"], "other_endings": [], "bonding": "shortest distance across 2.62 Å (Cs–O, the film's atom first); contacts within 1.17 times their covalent radii and 0.7 Å of both atoms' shortest: Cs–O 9.1 per nm² at 2.62–3.46 Å, Au–Ta 2.6 per nm² at 2.69–2.96 Å, Au–Ca 1.3 per nm² at 2.89 Å", "structure": {"cell_A": [[7.362, 0.0, 0.0], [0.0, 10.412, 0.0], [0.0, 0.0, 56.0]], "symbols": "O O Ca Ta O O Ca Ca Ta Ta O O O O O O O O O O Ca Ca Ta Ta O O O O Ca Ca Ta Ta O O O O O O O O O O Ca Ca Ta Ta O O O O Ca Ca Ta Ta O O O O O O O O O O Ca Ca Ta Ta O O O O Ca Ca Ta Ta O O O O O O O O O O Ca Ca Ta Ta O O O O Ca Ca Ta Ta O O O O O O O O Ca Ta O O Cs Au Cs Au Cs Au Cs Au Cs Au Cs Au Cs Au Cs Au Cs Au Cs Au Cs Au Cs Au Cs Au Cs Au Cs Au Cs Au Cs Au Cs Au Cs Au Cs Au Cs Au Cs Au Cs Au Cs Au", "substrate_atoms": 110, "positions_from_the_learned_potential_A": [[5.86, 2.85, 7.19], [1.5, 2.85, 7.19], [3.67, 3.96, 7.69], [7.36, 3.8, 7.68], [1.37, 5.4, 7.94], [6.0, 5.41, 7.94], [1.88, 1.3, 9.31], [5.48, 1.3, 9.31], [1.76, 6.42, 9.5], [5.6, 6.42, 9.5], [3.68, 2.78, 9.45], [7.36, 0.31, 9.64], [0.0, 7.27, 9.41], [3.68, 6.17, 9.1], [7.36, 3.28, 9.48], [3.68, 10.11, 9.44], [1.47, 5.22, 10.88], [2.26, 7.92, 10.65], [5.11, 7.92, 10.65], [5.89, 5.22, 10.88], [0.0, 9.18, 11.19], [3.68, 3.78, 11.41], [7.36, 3.82, 11.36], [3.68, 9.24, 11.06], [5.91, 2.67, 11.7], [5.1, 0.05, 11.72], [2.25, 0.04, 11.72], [1.45, 2.67, 11.7], [5.52, 6.51, 13.12], [1.84, 6.51, 13.12], [5.52, 1.3, 13.12], [1.84, 1.3, 13.12], [0.0, 7.81, 13.12], [3.68, 5.21, 13.12], [3.68, 2.01, 13.12], [0.0, 0.59, 13.12], [3.68, 8.4, 13.12], [0.0, 4.61, 13.12], [5.1, 0.0, 14.54], [5.94, 2.6, 14.54], [1.42, 2.6, 14.54], [2.26, 0.0, 14.54], [3.68, 3.9, 14.96], [0.0, 9.11, 14.96], [3.68, 9.11, 14.96], [0.0, 3.9, 14.96], [2.26, 7.81, 15.38], [1.42, 5.21, 15.38], [5.94, 5.21, 15.38], [5.1, 7.81, 15.38], [1.84, 1.3, 16.8], [5.52, 1.3, 16.8], [1.84, 6.51, 16.8], [5.52, 6.51, 16.8], [3.68, 2.6, 16.8], [0.0, 0.0, 16.8], [0.0, 7.21, 16.8], [3.68, 5.8, 16.8], [0.0, 3.2, 16.8], [3.68, 9.82, 16.8], [1.42, 5.21, 18.22], [2.26, 7.81, 18.22], [5.1, 7.81, 18.22], [5.94, 5.21, 18.22], [0.0, 9.11, 18.64], [3.68, 3.9, 18.64], [0.0, 3.9, 18.64], [3.68, 9.11, 18.64], [5.94, 2.6, 19.06], [5.1, 0.0, 19.06], [2.26, 0.0, 19.06], [1.42, 2.6, 19.06], [5.5, 6.62, 20.39], [1.88, 6.63, 20.36], [5.51, 1.26, 20.43], [1.86, 1.26, 20.43], [0.0, 7.88, 20.53], [3.69, 5.29, 20.4], [3.68, 2.06, 20.45], [7.36, 0.63, 20.48], [3.67, 8.48, 20.52], [7.36, 4.69, 20.46], [5.1, 0.07, 21.9], [5.92, 2.67, 21.85], [1.44, 2.67, 21.84], [2.26, 0.07, 21.9], [3.69, 3.87, 22.07], [7.35, 9.17, 22.42], [3.68, 9.27, 22.61], [7.36, 3.85, 22.23], [2.23, 7.98, 23.06], [1.51, 5.28, 22.62], [5.87, 5.3, 22.64], [5.11, 7.98, 23.04], [1.88, 1.49, 23.96], [5.49, 1.44, 23.96], [1.75, 6.38, 24.08], [5.6, 6.37, 24.11], [3.69, 2.87, 24.02], [0.01, 0.29, 24.0], [7.36, 7.23, 24.33], [3.67, 6.21, 24.52], [0.04, 3.41, 24.07], [3.67, 10.22, 24.2], [1.44, 5.27, 25.6], [5.93, 5.14, 25.5], [3.64, 4.07, 25.78], [7.36, 3.62, 26.1], [6.01, 2.37, 26.15], [1.5, 2.55, 26.24], [6.74, 9.6, 48.81], [5.51, 2.66, 48.64], [4.28, 0.92, 45.78], [0.6, 0.92, 45.87], [6.74, 9.6, 42.87], [5.51, 2.66, 42.87], [4.28, 0.92, 39.91], [0.6, 0.92, 39.91], [6.74, 9.6, 36.95], [5.51, 2.66, 36.95], [4.28, 0.92, 34.0], [0.6, 0.92, 34.0], [6.71, 9.59, 31.09], [5.59, 2.75, 30.76], [4.01, 0.89, 27.72], [6.95, 4.3, 28.66], [1.83, 2.66, 48.81], [0.6, 6.13, 48.64], [6.74, 4.39, 45.78], [3.05, 4.39, 45.87], [1.83, 2.66, 42.87], [0.6, 6.13, 42.87], [6.74, 4.39, 39.91], [3.06, 4.39, 39.91], [1.83, 2.66, 36.95], [0.6, 6.13, 36.95], [6.74, 4.39, 34.0], [3.06, 4.39, 34.0], [1.84, 2.63, 30.97], [0.61, 5.99, 31.14], [1.9, 6.89, 28.06], [4.14, 4.14, 28.7], [4.28, 6.13, 48.81], [3.05, 9.6, 48.64], [1.83, 7.86, 45.78], [5.51, 7.86, 45.87], [4.28, 6.13, 42.87], [3.06, 9.6, 42.87], [1.83, 7.87, 39.91], [5.51, 7.87, 39.91], [4.28, 6.13, 36.95], [3.06, 9.6, 36.95], [1.83, 7.87, 34.0], [5.51, 7.87, 34.0], [4.43, 6.27, 31.16], [2.97, 9.52, 30.81], [0.22, 10.18, 26.62], [5.3, 8.05, 28.26]], "relaxed_positions_A": [[5.86, 2.85, 7.19], [1.5, 2.85, 7.19], [3.67, 3.96, 7.69], [7.36, 3.8, 7.68], [1.37, 5.4, 7.94], [6.0, 5.41, 7.94], [1.88, 1.3, 9.31], [5.48, 1.3, 9.31], [1.76, 6.42, 9.5], [5.6, 6.42, 9.5], [3.68, 2.78, 9.45], [7.36, 0.31, 9.64], [0.0, 7.27, 9.41], [3.68, 6.17, 9.1], [7.36, 3.28, 9.48], [3.68, 10.11, 9.44], [1.47, 5.22, 10.88], [2.26, 7.92, 10.65], [5.11, 7.92, 10.65], [5.89, 5.22, 10.88], [0.0, 9.18, 11.19], [3.68, 3.78, 11.41], [7.36, 3.82, 11.36], [3.68, 9.24, 11.06], [5.91, 2.67, 11.7], [5.1, 0.05, 11.72], [2.25, 0.04, 11.72], [1.45, 2.67, 11.7], [5.52, 6.51, 13.12], [1.84, 6.51, 13.12], [5.52, 1.3, 13.12], [1.84, 1.3, 13.12], [0.0, 7.81, 13.12], [3.68, 5.21, 13.12], [3.68, 2.01, 13.12], [0.0, 0.59, 13.12], [3.68, 8.4, 13.12], [0.0, 4.61, 13.12], [5.1, 0.0, 14.54], [5.94, 2.6, 14.54], [1.42, 2.6, 14.54], [2.26, 0.0, 14.54], [3.68, 3.9, 14.96], [0.0, 9.11, 14.96], [3.68, 9.11, 14.96], [0.0, 3.9, 14.96], [2.26, 7.81, 15.38], [1.42, 5.21, 15.38], [5.94, 5.21, 15.38], [5.1, 7.81, 15.38], [1.84, 1.3, 16.8], [5.52, 1.3, 16.8], [1.84, 6.51, 16.8], [5.52, 6.51, 16.8], [3.68, 2.6, 16.8], [0.0, 0.0, 16.8], [0.0, 7.21, 16.8], [3.68, 5.8, 16.8], [0.0, 3.2, 16.8], [3.68, 9.82, 16.8], [1.42, 5.21, 18.22], [2.26, 7.81, 18.22], [5.1, 7.81, 18.22], [5.94, 5.21, 18.22], [0.0, 9.11, 18.64], [3.68, 3.9, 18.64], [0.0, 3.9, 18.64], [3.68, 9.11, 18.64], [5.94, 2.6, 19.06], [5.1, 0.0, 19.06], [2.26, 0.0, 19.06], [1.42, 2.6, 19.06], [5.49, 6.64, 20.47], [1.89, 6.63, 20.4], [5.51, 1.26, 20.44], [1.85, 1.26, 20.46], [0.02, 7.87, 20.52], [3.7, 5.29, 20.41], [3.68, 2.04, 20.45], [7.36, 0.62, 20.47], [3.69, 8.48, 20.51], [7.35, 4.68, 20.46], [5.11, 0.05, 21.9], [5.9, 2.68, 21.85], [1.42, 2.67, 21.83], [2.27, 0.05, 21.89], [3.67, 3.86, 22.07], [7.38, 9.14, 22.42], [3.71, 9.22, 22.62], [7.32, 3.88, 22.24], [2.26, 7.93, 22.98], [1.52, 5.24, 22.61], [5.96, 5.33, 22.75], [5.14, 7.94, 23.02], [1.88, 1.47, 23.93], [5.53, 1.43, 23.96], [1.77, 6.34, 24.06], [5.63, 6.42, 24.28], [3.71, 2.82, 24.01], [0.03, 0.23, 24.02], [7.43, 7.24, 24.37], [3.68, 6.14, 24.47], [0.05, 3.3, 24.05], [3.67, 10.16, 24.2], [1.45, 5.16, 25.52], [5.96, 5.01, 25.47], [3.6, 4.05, 25.75], [7.39, 3.51, 26.06], [6.06, 2.24, 26.17], [1.55, 2.46, 26.21], [6.58, 9.58, 48.55], [5.35, 2.64, 48.38], [4.13, 0.9, 45.52], [0.44, 0.9, 45.61], [6.58, 9.58, 42.61], [5.35, 2.64, 42.61], [4.13, 0.91, 39.65], [0.45, 0.91, 39.65], [6.58, 9.58, 36.69], [5.35, 2.64, 36.69], [4.13, 0.91, 33.74], [0.45, 0.91, 33.74], [6.48, 9.56, 30.78], [5.56, 2.68, 30.58], [3.89, 0.8, 27.5], [6.97, 4.35, 28.58], [1.67, 2.64, 48.55], [0.44, 6.11, 48.38], [6.58, 4.38, 45.52], [2.9, 4.38, 45.61], [1.67, 2.64, 42.61], [0.45, 6.11, 42.61], [6.58, 4.38, 39.65], [2.9, 4.38, 39.65], [1.67, 2.64, 36.69], [0.45, 6.11, 36.69], [6.58, 4.38, 33.74], [2.9, 4.38, 33.74], [1.8, 2.64, 30.75], [0.28, 5.99, 30.81], [1.78, 6.91, 27.88], [4.16, 4.13, 28.58], [4.13, 6.11, 48.55], [2.9, 9.58, 48.38], [1.67, 7.85, 45.52], [5.35, 7.85, 45.61], [4.13, 6.11, 42.61], [2.9, 9.58, 42.61], [1.67, 7.85, 39.65], [5.35, 7.85, 39.65], [4.13, 6.11, 36.69], [2.9, 9.58, 36.69], [1.67, 7.85, 33.74], [5.35, 7.85, 33.74], [4.13, 6.23, 30.98], [2.73, 9.52, 30.54], [0.21, 10.08, 26.56], [5.28, 7.45, 27.03]], "largest_force_eV_per_A": 0.057}, "notes_on_the_results": {"warnings": ["Ca₂Ta₂O₇'s bare levels, and so the dipole, are those of its partly filled plane, and may be far from a real surface's. So may the line-up, where the crystals hardly bond.", "The joined cell has rearranged, moving an atom of Au in CsAu by 3.6 Å, and another search could end elsewhere.", "The crystals have begun to react or mix, and the values include that. These atoms have lost at least half of their shortest bonds to their own crystal, and are bonded to the other: 1 Au of CsAu (from Cs to Ta) and 1 Cs of CsAu (from Au to O)."]}, "run_times": ["structure search with the learned potential PET-MAD and D3 (158 atoms): 464 s on 16 vCPUs (AMD EPYC).", "r²SCAN+rVV10 potentials and edges of a bulk crystal in our DFT code, 2 runs (2 to 22 atoms): 4 to 8 s each on 16 vCPUs (AMD EPYC).", "HSE06 band edges of a bulk crystal in our DFT code (22 atoms): 15 s on 60 vCPUs (Intel Xeon).", "HSE06 band edges of a bulk crystal in our DFT code (2 atoms): 5 s on 16 vCPUs (AMD EPYC).", "r²SCAN+rVV10 relaxation of a slab in our DFT code, 3 runs (48 to 158 atoms): 59 to 1,104 s each on 16 vCPUs (Intel Xeon).", "r²SCAN+rVV10 single point of a slab in our DFT code, 3 runs (48 to 158 atoms): 41 to 169 s each on 16 vCPUs (AMD EPYC, Intel Xeon)."]}